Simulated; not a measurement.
{"material": "Pca2₁ ZrO₂(110) on C2/m SrBi₂O₄(100)", "family": "junctions of semiconductors and insulators", "design": {"substrate": "SrBi2O4", "film": "ZrO2 Pca2_1", "fit": 1}, "method": "One abrupt interface between two stoichiometric slabs in vacuum, at 0 K, with the film strained to the substrate. Indices are on the axes of each space group's standard setting. Each crystal was relaxed beforehand in r²SCAN+rVV10 in VASP. The learned potential PET-MAD ranked its faces and endings, and with D3 chose the arrangement, and but for magnetic metals and some other magnets set the film's thinning and inner displacements and each slab's far face, which DFT holds as they are. r²SCAN+rVV10 in our DFT code (PAW, 480 eV, dipole correction) relaxed up to 6 Å on each side of the interface, and the same atoms of each slab alone, for up to three pairs of endings. The values are those of the pair with the highest work of separation less the cost of its two cuts, which is the potential's less what the bare slabs gain in DFT. Band edges are those of the unstrained bulk crystals in HSE06, plus any spin–orbit shift from r²SCAN in VASP, lined up by the atoms' potentials in each slab's middle, and followed to the interface along any field there.", "check_against_measurements": {"summary": "The valence offsets were compared with published measurements on 103 pairs, whatever face was measured, and the conduction offsets on 40, many of them derived from measured gaps. They were 0.91 and 0.93 eV off (root mean square). Half of the valence offsets were within 0.38 eV, but 19 missed by over 1 eV, and the worst by 3.9 eV. Sorted afterwards, those with a face that is said to be made neutral by a partly filled plane, or with a warning of a field, did no better than predicting no change, and those with a gap of over 6 eV were about 1.2 eV off. The work and the dipole are unchecked. About a fifth of the library was added after this comparison: most of its magnets, ordered alloys and semimetals, every crystal of over 24 atoms, and those with Pr, Nd or a noble gas.", "properties": {"valence offset": {"bar": "missed, with a mean error in a change of 0.92 eV, against a bar of 0.35 and 1.76 for predicting no change", "least_change_taken_as_resolved": "0.95 eV"}, "conduction offset": {"bar": "missed, with a mean error in a change of 0.70 eV, against a bar of 0.35 and 1.42 for predicting no change", "least_change_taken_as_resolved": "0.95 eV"}}}, "known_limit": "Our DFT code often warns that a k-mesh, which is shifted off Γ, lacks the crystal's symmetry. For 107 bulk crystals with that warning, the HSE06 gaps were within 0.1 eV of VASP's. Its effect on the slabs is untested.", "warnings": ["Nothing tests how far the two crystals would react in time, or whether this interface could be grown. Other faces, endings or oxygen contents can give very different values."], "substrate": {"formula": "SrBi2O4", "space_group": "C2/m", "lattice_lengths_A": [19.207, 4.337, 6.036], "face": "(100)", "cells_in_the_ending": 1, "outer_planes_before_relaxing": "BiO₂, Bi at 0.4 Å, O at 1.9 Å, O at 2.5 Å", "on_the_relaxed_bare_face": "each element's outermost atom lies at a depth of 0.0 Å for Bi, 0.3 Å for O and 3.1 Å for Sr", "hse06_gap_eV": 3.53, "r2scan_rvv10_gap_without_spin_orbit_coupling_eV": 2.99, "spin_orbit_coupling_included": true, "bare_ionisation_energy_eV": 5.39, "bare_electron_affinity_eV": 1.85}, "film": {"formula": "ZrO2", "space_group": "Pca2_1", "lattice_lengths_A": [5.272, 5.064, 5.085], "face": "(110)", "cells_in_the_ending": 1, "outer_planes_before_relaxing": "ZrO₃, Zr at 0.4 Å, O at 0.9 Å, O at 1.3 Å", "on_the_relaxed_bare_face": "each element's outermost atom lies at a depth of 0.0 Å for O and 0.5 Å for Zr", "note": "The lattice lengths are the unstrained crystal's, and the bare levels the strained film's.", "hse06_gap_eV": 5.5, "r2scan_rvv10_gap_without_spin_orbit_coupling_eV": 4.39, "spin_orbit_coupling_included": true, "bare_ionisation_energy_eV": 7.08, "bare_electron_affinity_eV": 1.58}, "fit": "2 cells of ZrO₂(110) on 3 of SrBi₂O₄(100), with [1-10] along [011], in 78.5 Å² and 204 atoms; the film is strained by +4.2% and +1.4% in the plane and −1.6% along its normal", "values": {"valence_offset_eV": -0.4, "conduction_offset_eV": 1.57, "work_of_separation_J_per_m2": 0.77, "shortest_distance_across_A": 2.16, "interface_dipole_eV": 1.29, "alignment": "straddling (type I), with the lower conduction edge in SrBi₂O₄ and the higher valence edge in SrBi₂O₄"}, "standard_errors": {}, "definitions": {"valence_offset_eV": "The film's valence edge less the substrate's.", "conduction_offset_eV": "The film's conduction edge less the substrate's.", "work_of_separation_J_per_m2": "The energy to part the interface into two relaxed slabs, with the film still strained.", "shortest_distance_across_A": "The shortest distance between an atom of the substrate and one of the film.", "interface_dipole_eV": "How far joining raises the film's levels against the substrate's, from where a common vacuum level puts them."}, "search": ["the learned potential PET-MAD, with D3's dispersion, relaxed 32 placings of 2 pairs of endings, and has a work of separation of 0.78 J/m² for this one", "SrBi₂O₄ ends, before relaxing and in one cell of its face, in BiO₂, Bi at 0.4 Å, O at 1.9 Å, O at 2.5 Å", "ZrO₂ ends, before relaxing and in one cell of its face, in ZrO₃, Zr at 0.4 Å, O at 0.9 Å, O at 1.3 Å"], "other_endings": ["in the same DFT with ZrO₂ ending in O, Zr₂O at 0.6 Å, O₂ at 0.9 Å, ZrO₃ at 2.4 Å, which ranks 0.14 J/m² behind: valence offset −0.78 eV, conduction offset +1.19 eV, dipole +1.44 eV and work of separation 0.77 J/m², with a bare ionisation energy of 7.60 eV for ZrO₂ and Zr–O nearest across (its joined cell's furthest atom, of O, moved 0.78 Å)"], "bonding": "shortest distance across 2.16 Å (Zr–O, the film's atom first); contacts within 1.17 times their covalent radii and 0.7 Å of both atoms' shortest: Zr–O 2.5 per nm² at 2.16–2.17 Å, Zr–Bi 2.5 per nm² at 3.13–3.46 Å", "structure": {"cell_A": [[4.337, 6.036, 0.0], [-8.675, 6.036, 0.0], [0.0, 0.0, 50.4]], "symbols": "Bi O O Bi O O Sr Sr O O Bi O O Bi Bi O O Bi O O Sr Sr O O Bi O O Bi Bi O O Bi O O Sr Sr O O Bi O O Bi Bi O O Bi O O Sr Sr O O Bi O O Bi Bi O O Bi O O Sr Sr O O Bi O O Bi Bi O O Bi O O Sr Sr O O Bi O O Bi O O O Zr Zr O O Zr Zr O O O O O O Zr Zr O O Zr Zr O O O O O O Zr Zr O O Zr Zr O O O O O O Zr Zr O O Zr Zr O O O O O O Zr Zr O O Zr Zr O O O O O O Zr Zr O O Zr Zr O O O O O O Zr Zr O O Zr Zr O O O O O O Zr Zr O O Zr Zr O O O O O O Zr Zr O O Zr Zr O O O O O O Zr Zr O O Zr Zr O O O", "substrate_atoms": 84, "positions_from_the_learned_potential_A": [[-2.17, 9.14, 7.64], [-4.33, 9.77, 7.94], [-6.5, 5.21, 7.99], [-4.34, 11.93, 8.07], [-2.17, 8.42, 9.54], [-4.34, 5.84, 10.08], [-4.34, 9.46, 10.7], [-2.17, 6.59, 11.22], [-2.17, 10.22, 11.85], [-4.34, 7.63, 12.39], [-2.17, 10.15, 13.87], [-4.34, 10.83, 14.01], [-2.17, 6.28, 14.02], [-0.0, 6.93, 14.31], [-4.34, 9.82, 17.19], [-2.17, 10.47, 17.48], [-4.34, 11.95, 17.49], [-2.17, 6.6, 17.63], [-4.34, 3.08, 19.11], [-2.19, 6.5, 19.64], [-2.09, 10.18, 20.33], [-4.33, 7.36, 20.85], [-4.24, 10.82, 21.36], [-2.24, 8.3, 21.95], [-4.19, 4.98, 23.83], [-6.64, 5.37, 24.49], [-4.29, 7.13, 24.52], [-1.83, 7.75, 23.89], [2.17, 3.1, 7.64], [0.0, 3.73, 7.94], [2.17, 5.21, 7.99], [-0.0, 5.89, 8.07], [-6.5, 8.42, 9.54], [-4.34, 11.88, 10.08], [0.0, 3.43, 10.7], [-6.5, 6.59, 11.22], [2.17, 4.19, 11.85], [0.0, 1.6, 12.39], [2.17, 4.11, 13.87], [0.0, 4.8, 14.01], [-6.51, 6.28, 14.02], [-4.34, 6.93, 14.31], [0.0, 3.79, 17.19], [2.17, 4.43, 17.48], [0.0, 5.92, 17.49], [-6.51, 6.6, 17.63], [-4.34, 9.12, 19.11], [-6.48, 6.56, 19.65], [2.2, 4.07, 20.3], [0.03, 1.18, 20.74], [-0.08, 4.75, 21.36], [-6.38, 8.27, 22.22], [-4.47, 10.63, 23.37], [2.16, 5.41, 23.16], [-0.01, 0.78, 23.33], [-6.84, 7.6, 24.16], [-2.17, 3.1, 7.64], [-4.33, 3.73, 7.94], [-2.17, 5.21, 7.99], [-4.34, 5.89, 8.07], [-2.17, 2.38, 9.54], [0.0, 5.84, 10.08], [-4.34, 3.43, 10.7], [2.17, 6.59, 11.22], [-2.17, 4.19, 11.85], [0.0, 7.63, 12.39], [-2.17, 4.11, 13.87], [-4.34, 4.8, 14.01], [2.17, 6.28, 14.02], [-0.0, 0.89, 14.31], [-4.34, 3.79, 17.19], [-2.17, 4.43, 17.48], [-4.34, 5.92, 17.49], [2.17, 6.6, 17.63], [-0.0, 3.08, 19.11], [2.17, 6.46, 19.65], [-2.25, 4.13, 20.27], [-0.02, 7.2, 20.68], [-4.46, 5.12, 21.76], [-2.09, 2.31, 21.86], [0.01, 4.8, 23.34], [-2.09, 5.61, 23.68], [0.11, 6.95, 23.22], [2.22, 7.49, 23.67], [-5.06, 4.41, 42.76], [-4.44, 9.4, 42.75], [-7.44, 5.9, 42.5], [-3.17, 5.03, 42.28], [-0.71, 8.21, 42.26], [-2.74, 7.09, 42.25], [-5.72, 7.34, 41.43], [-6.23, 5.21, 41.02], [-3.99, 8.37, 41.05], [-1.84, 9.12, 40.72], [-4.05, 5.19, 40.55], [-4.09, 10.54, 40.55], [-3.09, 7.36, 39.22], [-6.56, 6.12, 39.19], [-5.37, 8.76, 39.0], [-1.04, 8.01, 38.89], [-3.04, 5.11, 38.74], [-4.9, 3.9, 38.34], [-3.61, 10.2, 37.84], [-4.16, 8.13, 37.38], [-6.28, 5.2, 37.26], [-4.08, 6.0, 37.14], [-1.97, 7.98, 37.02], [-6.35, 7.36, 36.98], [-5.34, 4.22, 35.61], [-4.49, 9.02, 35.58], [-7.62, 5.59, 35.44], [-3.27, 4.87, 35.34], [-1.01, 7.98, 35.21], [-2.82, 6.79, 34.75], [-5.87, 7.07, 34.25], [-6.41, 4.99, 33.78], [-4.19, 8.1, 33.67], [-2.0, 8.89, 33.55], [-4.23, 4.85, 33.42], [-4.27, 10.26, 33.39], [-3.26, 7.11, 32.01], [-6.74, 5.88, 31.99], [-5.53, 8.49, 31.84], [-1.19, 7.77, 31.74], [-3.27, 4.85, 31.62], [-5.07, 3.65, 31.16], [-3.81, 9.97, 30.65], [-4.34, 7.87, 30.21], [-6.47, 4.97, 30.07], [-4.25, 5.76, 29.95], [-2.17, 7.77, 29.82], [-6.56, 7.08, 29.78], [-5.55, 3.99, 28.46], [-4.78, 8.71, 28.42], [-3.49, 11.39, 28.2], [-3.49, 4.63, 28.06], [-1.2, 7.83, 27.99], [-2.97, 6.56, 27.53], [-6.17, 6.93, 26.87], [-6.59, 4.77, 26.55], [-4.28, 7.87, 26.55], [-2.28, 8.72, 26.5], [-4.56, 4.66, 26.31], [-4.49, 9.89, 26.17], [-0.73, 1.39, 42.76], [-0.1, 6.38, 42.75], [-3.11, 2.89, 42.5], [1.16, 2.01, 42.28], [3.63, 5.19, 42.26], [1.6, 4.08, 42.25], [-1.39, 4.33, 41.43], [-1.89, 2.19, 41.02], [0.35, 5.35, 41.05], [2.49, 6.1, 40.72], [0.28, 2.18, 40.55], [0.25, 7.52, 40.55], [1.25, 4.34, 39.22], [-2.22, 3.11, 39.19], [-1.03, 5.74, 39.0], [3.3, 4.99, 38.89], [1.3, 2.09, 38.74], [-0.56, 0.88, 38.34], [0.72, 7.19, 37.84], [0.18, 5.11, 37.38], [-1.94, 2.19, 37.26], [0.26, 2.98, 37.14], [2.37, 4.97, 37.02], [-2.01, 4.34, 36.98], [-1.01, 1.2, 35.61], [-0.15, 6.0, 35.58], [-3.28, 2.58, 35.44], [1.07, 1.86, 35.34], [3.32, 4.97, 35.21], [1.52, 3.77, 34.75], [-1.53, 4.05, 34.25], [-2.08, 1.97, 33.78], [0.14, 5.08, 33.67], [2.34, 5.88, 33.55], [0.11, 1.83, 33.42], [0.07, 7.24, 33.39], [1.07, 4.09, 32.01], [-2.4, 2.86, 31.99], [-1.2, 5.47, 31.84], [3.15, 4.75, 31.74], [1.07, 1.83, 31.62], [-0.73, 0.63, 31.16], [0.55, 6.93, 30.68], [0.02, 4.83, 30.25], [-2.13, 1.97, 30.12], [0.07, 2.73, 29.98], [2.18, 4.71, 29.81], [-2.17, 4.1, 29.79], [-1.23, 0.95, 28.48], [-0.43, 5.77, 28.48], [0.87, 8.41, 28.33], [0.85, 1.58, 28.04], [3.16, 4.64, 27.94], [1.23, 3.54, 27.57], [-1.82, 3.86, 26.79], [-2.21, 1.65, 26.8], [-0.02, 4.98, 26.76], [2.04, 5.63, 26.5], [-0.24, 1.6, 26.26], [-0.05, 7.0, 26.26]], "relaxed_positions_A": [[-2.17, 9.14, 7.64], [-4.33, 9.77, 7.94], [-6.5, 5.21, 7.99], [-4.34, 11.93, 8.07], [-2.17, 8.42, 9.54], [-4.34, 5.84, 10.08], [-4.34, 9.46, 10.7], [-2.17, 6.59, 11.22], [-2.17, 10.22, 11.85], [-4.34, 7.63, 12.39], [-2.17, 10.15, 13.87], [-4.34, 10.83, 14.01], [-2.17, 6.28, 14.02], [0.0, 6.93, 14.31], [-4.34, 9.82, 17.19], [-2.17, 10.47, 17.48], [-4.34, 11.95, 17.49], [-2.17, 6.6, 17.63], [-4.34, 3.08, 19.11], [-2.2, 6.51, 19.64], [-2.1, 10.19, 20.33], [-4.34, 7.35, 20.86], [-4.24, 10.83, 21.35], [-2.24, 8.31, 21.96], [-4.19, 4.96, 23.82], [-6.64, 5.37, 24.49], [-4.28, 7.11, 24.52], [-1.85, 7.73, 23.89], [2.17, 3.1, 7.64], [0.0, 3.73, 7.94], [2.17, 5.21, 7.99], [-0.0, 5.89, 8.07], [-6.5, 8.42, 9.54], [-4.34, 11.88, 10.08], [0.0, 3.43, 10.7], [-6.5, 6.59, 11.22], [2.17, 4.19, 11.85], [0.0, 1.6, 12.39], [2.17, 4.11, 13.87], [0.0, 4.8, 14.01], [-6.51, 6.28, 14.02], [-4.34, 6.93, 14.31], [0.0, 3.79, 17.19], [2.17, 4.43, 17.48], [0.0, 5.92, 17.49], [-6.51, 6.6, 17.63], [-4.34, 9.12, 19.11], [-6.48, 6.57, 19.65], [2.2, 4.07, 20.3], [0.03, 1.19, 20.76], [-0.07, 4.76, 21.33], [-6.39, 8.28, 22.24], [-4.46, 10.63, 23.36], [2.16, 5.4, 23.14], [-0.0, 0.77, 23.34], [-6.84, 7.59, 24.17], [-2.17, 3.1, 7.64], [-4.33, 3.73, 7.94], [-2.17, 5.21, 7.99], [-4.34, 5.89, 8.07], [-2.17, 2.38, 9.54], [0.0, 5.84, 10.08], [-4.34, 3.43, 10.7], [2.17, 6.59, 11.22], [-2.17, 4.19, 11.85], [0.0, 7.63, 12.39], [-2.17, 4.11, 13.87], [-4.34, 4.8, 14.01], [2.17, 6.28, 14.02], [0.0, 0.89, 14.31], [-4.34, 3.79, 17.19], [-2.17, 4.43, 17.48], [-4.34, 5.92, 17.49], [2.17, 6.6, 17.63], [0.0, 3.08, 19.11], [2.17, 6.47, 19.64], [-2.25, 4.13, 20.27], [-0.03, 7.2, 20.68], [-4.48, 5.11, 21.76], [-2.06, 2.33, 21.89], [0.0, 4.79, 23.31], [-2.1, 5.61, 23.6], [0.1, 6.94, 23.2], [2.22, 7.47, 23.68], [-5.06, 4.41, 42.76], [-4.43, 9.4, 42.76], [-7.44, 5.9, 42.5], [-3.17, 5.02, 42.28], [-0.7, 8.21, 42.26], [-2.74, 7.09, 42.25], [-5.72, 7.34, 41.43], [-6.23, 5.21, 41.02], [-3.98, 8.37, 41.05], [-1.84, 9.12, 40.72], [-4.05, 5.19, 40.55], [-4.08, 10.54, 40.55], [-3.08, 7.36, 39.22], [-6.56, 6.12, 39.19], [-5.36, 8.75, 39.0], [-1.04, 8.01, 38.89], [-3.04, 5.11, 38.74], [-4.89, 3.9, 38.34], [-3.61, 10.2, 37.84], [-4.15, 8.13, 37.38], [-6.27, 5.2, 37.26], [-4.08, 6.0, 37.14], [-1.97, 7.98, 37.02], [-6.34, 7.36, 36.99], [-5.34, 4.22, 35.61], [-4.48, 9.02, 35.58], [-7.61, 5.59, 35.44], [-3.27, 4.87, 35.34], [-1.01, 7.98, 35.22], [-2.81, 6.79, 34.75], [-5.86, 7.06, 34.25], [-6.41, 4.99, 33.78], [-4.19, 8.1, 33.67], [-1.99, 8.89, 33.55], [-4.22, 4.85, 33.42], [-4.26, 10.26, 33.39], [-3.26, 7.11, 32.01], [-6.74, 5.88, 31.99], [-5.53, 8.49, 31.85], [-1.18, 7.77, 31.74], [-3.26, 4.85, 31.62], [-5.07, 3.65, 31.16], [-3.8, 9.97, 30.64], [-4.33, 7.87, 30.2], [-6.47, 4.97, 30.07], [-4.25, 5.76, 29.95], [-2.16, 7.77, 29.82], [-6.56, 7.08, 29.77], [-5.55, 3.99, 28.45], [-4.78, 8.71, 28.42], [-3.49, 11.39, 28.2], [-3.48, 4.63, 28.07], [-1.2, 7.82, 27.98], [-2.98, 6.56, 27.54], [-6.18, 6.93, 26.86], [-6.58, 4.77, 26.56], [-4.28, 7.87, 26.55], [-2.28, 8.72, 26.49], [-4.55, 4.67, 26.31], [-4.51, 9.88, 26.17], [-0.72, 1.39, 42.76], [-0.1, 6.38, 42.76], [-3.1, 2.89, 42.5], [1.17, 2.01, 42.28], [3.64, 5.19, 42.26], [1.6, 4.08, 42.25], [-1.38, 4.33, 41.43], [-1.89, 2.19, 41.02], [0.35, 5.35, 41.05], [2.5, 6.1, 40.72], [0.29, 2.18, 40.55], [0.25, 7.52, 40.55], [1.26, 4.34, 39.22], [-2.22, 3.11, 39.19], [-1.03, 5.74, 39.0], [3.3, 4.99, 38.89], [1.3, 2.09, 38.74], [-0.55, 0.88, 38.34], [0.73, 7.19, 37.84], [0.18, 5.11, 37.38], [-1.93, 2.19, 37.26], [0.26, 2.98, 37.14], [2.37, 4.97, 37.02], [-2.01, 4.34, 36.99], [-1.0, 1.2, 35.61], [-0.14, 6.0, 35.58], [-3.27, 2.58, 35.44], [1.07, 1.86, 35.34], [3.33, 4.97, 35.22], [1.53, 3.77, 34.75], [-1.53, 4.05, 34.25], [-2.07, 1.97, 33.78], [0.15, 5.08, 33.67], [2.34, 5.88, 33.55], [0.11, 1.83, 33.42], [0.08, 7.24, 33.39], [1.08, 4.09, 32.01], [-2.4, 2.86, 31.99], [-1.19, 5.47, 31.85], [3.15, 4.75, 31.74], [1.07, 1.83, 31.62], [-0.73, 0.63, 31.16], [0.55, 6.93, 30.68], [0.03, 4.83, 30.25], [-2.13, 1.96, 30.12], [0.08, 2.73, 29.98], [2.19, 4.72, 29.81], [-2.17, 4.1, 29.78], [-1.21, 0.96, 28.48], [-0.44, 5.77, 28.49], [0.88, 8.4, 28.33], [0.86, 1.58, 28.06], [3.17, 4.65, 27.94], [1.24, 3.55, 27.57], [-1.82, 3.87, 26.8], [-2.19, 1.66, 26.8], [-0.02, 4.97, 26.76], [2.04, 5.64, 26.49], [-0.23, 1.64, 26.26], [-0.09, 6.98, 26.24]], "largest_force_eV_per_A": 0.071}, "run_times": ["structure search with the learned potential PET-MAD and D3 (204 atoms): 560 s on 16 vCPUs (AMD EPYC).", "r²SCAN+rVV10 potentials and edges of a bulk crystal in our DFT code, 2 runs (12 to 14 atoms): 8 to 9 s each on 16 vCPUs (AMD EPYC, Intel Xeon).", "HSE06 band edges of a bulk crystal in our DFT code, 2 runs (12 to 14 atoms): 8 to 13 s each on 16 vCPUs (AMD EPYC).", "r²SCAN+rVV10 relaxation of a slab in our DFT code, 5 runs (84 to 204 atoms): 58 to 339 s each on 16 vCPUs (AMD EPYC, Intel Xeon).", "r²SCAN+rVV10 single point of a slab in our DFT code, 5 runs (84 to 204 atoms): 37 to 523 s each on 16 vCPUs (AMD EPYC)."]}